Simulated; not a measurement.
{"interface": "coincidence interface of Al(111) with Ti-terminated TiN(111)", "series": ["Clean interfaces of Al(111) with liners and caps", "Clean interfaces of conductors with Ti-terminated TiN(111)"], "method": "Plane-wave PAW r²SCAN in our DFT code, at 0 K, with a smooth cutoff centred on 510 eV. The cell is a superlattice of 161 atoms and 90 Å², with no vacuum. The wire, Al, has its own lattice, and its partner is strained to fit. The atoms and the period were relaxed with 3×3 k-points in the plane and 0.25 eV of Gaussian smearing. The works are from single points with 4×4 k-points and 0.2 eV, extrapolated to no smearing, each with a search for lower electronic states, magnetic ones included. The superlattice's k-points are staggered along z on purpose, for which our DFT code can warn of an asymmetric mesh. A parted cell has 13 Å of vacuum and a dipole correction, and was shaken and relaxed, with the atoms at the superlattice's second interface held. No reconstruction of a bare face was searched for. r²SCAN+rVV10, PBEsol and RPBE are single points on those structures, scaled to their own volumes of Al.", "search": "The learned potentials PET-MAD-XS and PET-MAD proposed forms of a slab, in two independent searches. They made 58 relaxations and 96 short anneals, over translations of one crystal and over the number of Al atoms at the interface. DFT's low forms then had 16 anneals of 20 ps on another learned potential. The orientation and the partner's termination were chosen, and not searched. The interface was kept sharp, so mixing and reaction weren't tried. r²SCAN relaxed 11 of the forms. The lowest (on the finer mesh, where several were close), or a more symmetric one within 0.03 eV of it, was closed into the superlattice, whose second interface is as cut. That was relaxed again when shaken, and with the potential's likeliest vacancies and extra Al atoms. Nothing there was over 0.05 eV lower.", "known_errors": "On the same structures of nine interfaces with small repeats and no magnetic metal, two of them with compound wires, VASP's r²SCAN (with rVV10 for one), on other k-points, gave works of separation within 0.05 J/m², and within 1.4%, of our DFT code's. In 12 interfaces with elemental wires that were drawn at random, and in five on SiO2, further anneals of twice the length, from another seed, found no form over 0.05 eV lower. No conductor's thickness was tested. A real liner is often amorphous, off its formula, oxidised or mixed with the wire, and a small cell has no widely spaced misfit dislocations.", "lab_check": "This sort missed its lab check, of works of adhesion. Differences between pairs were off by 1.35 J/m², or 143% of their measured size. Ours was the weakest of the one to three interfaces that we calculated for a pair. Those are at 0 K, and their bare faces can be far more reactive than real ones, while most measurements were made hot.", "r²SCAN": {"surface_cells_of_wire_and_partner": [13, 12], "angle_between_their_shortest_lattice_vectors_deg": 16.1, "wire_strain_percent": 0, "partner_principal_strains_percent": [-1.7, -1.7], "wire_thickness_A": 13.9, "partner_thickness_A": 9.6, "wire_atoms_in_a_full_layer": 13, "wire_atoms_added_at_the_interface": -1, "wires_outer_layers": [{"atoms": 12, "spacing_from_the_partners_first_layer_A": 2.22}], "pairs_across_the_interface": {"Al-N": {"shortest_A": 3.73}, "Al-Ti": {"shortest_A": 2.75, "within_3.37_A": {"pairs_per_nm2": 40.1, "mean_A": 2.79}}}, "layers": {"the wire's first layer": {"Al": {"atoms": 12, "range_of_heights_A": 0.05}}, "the partner's first layer": {"Ti": {"atoms": 12, "range_of_heights_A": 0.02}}, "the wire's middle": {"Al": {"atoms": 26}}, "the partner's middle": {"N": {"atoms": 12}, "Ti": {"atoms": 24}}}, "work_functions_of_the_bare_faces_eV": {"wire": 4.05, "partner, as strained": 4.57}, "sum_of_the_sizes_of_the_atoms_moments_muB": {"joined": 0.0, "parted between the materials": 10.8, "parted within the wire": 0.0}, "with_more_or_fewer_of_the_wires_atoms": {"about": "These are on the relaxations' mesh, with atoms taken from or given to bulk Al. The search's slabs have only about 8 Å of the wire, with a free face, and could slide and rebuild. The defects began in the wire's first two layers, and were relaxed with the period and the second interface held, so the two can differ.", "lowest_formation_energy_found_in_the_superlattice_eV": {"vacancy": 0.66, "extra atom": 1.68}, "lowest_slab_found_by_atoms_added_eV": {"-3": 1.69, "-2": 0.8, "-1": 0.0, "0": 1.55}}}, "structure": {"about": "The superlattice's repeat, relaxed in r²SCAN, in Å. The interface is at z = 11.75, with the wire below it, and x is the wire's [-101].", "cell": [[9.887, 2.446, 0.0], [-7.062, 7.339, 0.0], [0.0, 0.0, 23.501]], "atoms": ["Al 6.601 4.064 1.275", "Al -3.292 6.566 1.275", "Al 0.996 4.097 1.275", "Al 2.370 1.672 1.288", "Al 5.184 1.629 1.288", "Al 3.814 4.087 1.288", "Al -1.860 4.093 1.291", "Al 5.209 6.559 1.300", "Al -0.468 1.644 1.300", "Al -0.435 6.524 1.300", "Al -6.120 6.590 1.351", "Al 2.431 6.534 1.351", "Al 0.932 8.942 1.351", "Al -0.443 3.272 3.583", "Al -1.858 5.732 3.583", "Al 6.606 5.723 3.583", "Al -4.673 5.740 3.600", "Al 0.972 5.706 3.600", "Al 8.007 3.281 3.600", "Al -3.269 8.182 3.608", "Al 2.385 3.268 3.608", "Al 5.190 3.276 3.608", "Al 0.969 0.844 3.616", "Al -0.461 8.169 3.616", "Al 3.797 5.714 3.616", "Al 2.377 8.171 3.624", "Al 0.950 7.342 5.889", "Al 3.808 7.350 5.889", "Al 9.435 2.481 5.889", "Al -3.261 4.905 5.904", "Al -0.457 4.900 5.904", "Al -1.863 2.475 5.904", "Al -4.672 7.369 5.920", "Al 2.382 4.891 5.920", "Al 6.596 2.467 5.920", "Al 0.967 2.472 5.930", "Al -1.870 7.352 5.930", "Al 5.209 4.902 5.930", "Al 3.789 2.462 5.972", "Al 2.429 6.544 8.123", "Al 0.942 8.939 8.123", "Al -6.127 6.583 8.123", "Al -0.410 6.480 8.198", "Al 5.235 6.603 8.198", "Al -0.519 1.644 8.198", "Al -3.282 6.561 8.230", "Al 0.987 4.091 8.230", "Al 6.601 4.075 8.230", "Al -1.860 4.093 8.258", "Al 2.331 1.682 8.282", "Al 5.195 1.589 8.282", "Al 3.843 4.116 8.282", "Al -0.260 4.520 10.625", "Al -2.291 2.494 10.625", "Al -3.031 5.266 10.625", "Al -3.686 8.113 10.626", "Al 2.533 3.664 10.626", "Al 5.459 2.949 10.626", "Al -0.898 7.415 10.645", "Al 4.669 5.712 10.645", "Al 0.535 1.599 10.645", "Al 1.835 6.551 10.672", "Al -5.837 6.065 10.672", "Al 8.308 2.111 10.672", "Ti 4.970 1.250 12.849", "Ti 2.149 2.047 12.849", "Ti 4.249 4.091 12.849", "Ti -4.208 6.539 12.859", "Ti -0.678 2.866 12.859", "Ti -1.389 5.731 12.859", "Ti 1.432 4.904 12.859", "Ti 7.082 3.284 12.859", "Ti -3.514 3.683 12.859", "Ti 0.728 7.771 12.870", "Ti 3.548 6.943 12.870", "Ti 0.030 0.013 12.870", "N -1.860 4.093 14.015", "N -2.564 6.953 14.022", "N 0.968 3.273 14.022", "N 5.902 4.501 14.022", "N 0.258 6.135 14.023", "N -4.688 4.907 14.023", "N -1.152 1.238 14.023", "N 6.615 1.654 14.028", "N 3.789 2.462 14.028", "N 3.077 5.313 14.028", "N 1.677 0.420 14.028", "N 2.377 8.171 14.031", "Ti -3.040 5.314 15.236", "Ti -0.214 4.504 15.236", "Ti -2.328 2.462 15.236", "Ti 0.497 1.646 15.239", "Ti -0.920 7.359 15.239", "Ti 3.319 0.830 15.239", "Ti 2.611 3.686 15.239", "Ti 5.438 2.872 15.239", "Ti 4.728 5.722 15.239", "Ti 1.902 6.542 15.243", "Ti -5.862 6.128 15.243", "Ti 8.266 2.057 15.243", "N -1.391 5.728 16.498", "N -3.511 3.682 16.498", "N -0.679 2.870 16.498", "N 1.430 4.910 16.505", "N 7.089 3.282 16.505", "N -4.212 6.535 16.505", "N 2.145 2.051 16.510", "N 0.728 7.770 16.510", "N 4.968 1.245 16.510", "N 4.255 4.092 16.510", "N 3.549 6.944 16.510", "N 0.029 0.014 16.510", "Ti -1.860 4.093 17.762", "Ti 0.968 3.275 17.773", "Ti -2.565 6.952 17.773", "Ti 5.904 4.500 17.773", "Ti -5.384 7.752 17.777", "Ti 3.789 2.462 17.777", "Ti 3.070 5.315 17.777", "Ti 6.620 1.660 17.777", "Ti 0.257 6.141 17.779", "Ti -4.693 4.903 17.779", "Ti -1.146 1.236 17.779", "Ti 2.377 8.171 17.783", "N -0.232 4.516 18.959", "N -2.309 2.472 18.959", "N -3.041 5.292 18.959", "N -0.931 7.368 18.989", "N 4.726 5.708 18.989", "N 0.510 1.651 18.989", "N -3.736 8.148 18.996", "N 2.589 3.690 18.996", "N 5.453 2.889 18.996", "N 1.867 6.548 19.009", "N 8.289 2.084 19.009", "N -5.850 6.094 19.009", "Ti 0.680 7.838 20.136", "Ti 3.514 6.868 20.136", "Ti -6.950 7.361 20.136", "Ti -0.648 2.906 20.138", "Ti -1.439 5.737 20.138", "Ti -3.495 3.637 20.138", "Ti 2.175 2.038 20.159", "Ti 4.964 1.277 20.159", "Ti 4.229 4.073 20.159", "Ti -4.187 6.482 20.173", "Ti 1.371 4.913 20.173", "Ti 7.121 3.331 20.173", "Al 3.789 2.462 22.415", "Al 5.379 4.905 22.442", "Al 0.879 2.618 22.442", "Al -1.953 7.204 22.442", "Al -4.951 7.612 22.445", "Al 2.732 5.011 22.445", "Al 6.525 2.104 22.445", "Al -1.913 2.465 22.463", "Al -3.245 4.953 22.463", "Al -0.424 4.862 22.463", "Al 3.923 7.619 22.593", "Al 9.144 2.446 22.593", "Al 1.126 7.108 22.593"]}, "run_times": ["search for the interface's forms with the learned potentials PET-MAD-XS and PET-MAD, 2 runs (136 atoms): 483 to 941 s each on 16 vCPUs (AMD EPYC, Intel Xeon).", "r²SCAN relaxation of a bulk crystal, in our DFT code, 2 runs (4 to 8 atoms): 8 to 11 s each on 8 vCPUs (AMD EPYC).", "r²SCAN relaxation, in our DFT code, 20 runs (133 to 162 atoms): 12 to 31 s each on one H200.", "r²SCAN relaxation, in our DFT code, 4 runs (134 to 136 atoms): 51 to 195 s each on 16 vCPUs (AMD EPYC).", "anneals by molecular dynamics, and relaxations with a learned potential, and not DFT, 4 runs (133 to 136 atoms): 331 to 416 s each on one shared H100.", "r²SCAN single point, in our DFT code, 8 runs (135 to 162 atoms): 10 to 116 s each on one H200.", "search for the second interface's translation with the learned potential PET-MAD (161 atoms): 85 s on 8 vCPUs (AMD EPYC).", "search for vacancies and extra atoms with the learned potential PET-MAD (161 atoms): 98 s on 16 vCPUs (Intel Xeon).", "r²SCAN+rVV10 relaxation of a bulk crystal, in our DFT code (4 atoms): 7 s on 8 vCPUs (AMD EPYC).", "r²SCAN+rVV10 single point, in our DFT code, 3 runs (161 to 162 atoms): 33 to 114 s each on one H200.", "PBEsol relaxation of a bulk crystal, in our DFT code (4 atoms): 7 s on 8 vCPUs (AMD EPYC).", "PBEsol single point, in our DFT code, 3 runs (161 to 162 atoms): 21 to 52 s each on one H200.", "RPBE relaxation of a bulk crystal, in our DFT code (4 atoms): 8 s on 8 vCPUs (AMD EPYC).", "RPBE single point, in our DFT code, 4 runs (161 to 162 atoms): 25 to 49 s each on one H200.", "r²SCAN+rVV10 single point, in our DFT code (161 atoms): 51 s on one H100.", "PBEsol single point, in our DFT code (161 atoms): 24 s on one H100."]}